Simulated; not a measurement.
{"formula": "FrCuF3", "space_group": "I4/mcm", "property": "orbital make-up of the electronic states", "method": {"name": "r²SCAN, with Löwdin's projections of the states", "program": "our DFT code", "known_error": "In our tests on 61 crystals, our DFT code and VASP agreed within 0.05 eV on a centre and 1 point on a share nine times in ten, but another choice of orbitals often changes a share by 10 to 60% of itself, and typically moves a centre by 0.1 eV, or by 0.3 for an early metal's d and 0.7 for a metal's p."}, "notes": ["Our DFT code projects the states on free atoms' orbitals, made orthogonal by Löwdin's method, and our own script averages over energy, so counts and shares are approximate.", "A shell's centre is the mean energy of the middle 80% of its filled states, over all its element's atoms, and its marks are the means around their 10% and 90% points. Its count includes its share of the bonds, so a formally empty shell has one too.", "What a shell has below the lowest energy that is counted, as in the 2s bands of N, O and F, is left out, so its count can be short.", "Energies are from the valence-band top, and states are counted down to −12 eV. A shell may have gaps between its marks, so its centre is a mean and needn't be a level. Weight in a distant band can pull a mark far out, and the centre too.", "The shares of the highest filled and the lowest empty state are means over any states that are degenerate with them. Those within 0.3 eV can differ, since a flatter band nearby can outweigh that state.", "The rest of the states lies in shells that aren't named, such as most elements' outer s, or in no orbital, as between the atoms. Most metals' empty p shells aren't projected on, so their neighbours' counts and shares take in part of that weight.", "The values leave out spin–orbit coupling.", "The remaining notes are on the crystal's structure and ground state.", "Nearly all the compounds of Fr from which the hull is built are copies of like elements' compounds, so a missing competing phase is likelier than usual.", "r²SCAN can choose the wrong magnetic order, or give one to a crystal that really has none."], "caution": "The crystal's structure or ground state is in some doubt; see the notes after the results.", "structure": {"cell": {"a": 6.67, "c": 7.887}, "sites": [["Fr", "4a", 0, 0, 0.25], ["Cu", "4d", 0, 0.5, 0], ["F", "4b", 0, 0.5, 0.25], ["F", "8h", 0.1952, 0.6952, 0]], "relaxed_in": "r²SCAN", "starting_structure": "a guess, made by putting other elements into another crystal's structure, with its cell estimated from like compounds, by learned potentials and a fit to DFT's volumes"}, "values": {"filled_shells": {"Cu 3d": {"electrons_per_atom": 9.1, "centre_eV": -1.43, "lower_mark_eV": -4.2, "upper_mark_eV": -0.3}, "F 2p": {"electrons_per_atom": 5.7, "centre_eV": -2.81, "lower_mark_eV": -5.0, "upper_mark_eV": -0.9}}, "shares_within_0.3_eV_of_the_valence_band_top_percent": {"Cu 3d": 64, "F 2p": 30, "the rest": 6}, "shares_within_0.3_eV_of_the_conduction_band_bottom_percent": {"Cu 3d": 69, "F 2p": 26, "the rest": 5}, "shares_of_the_highest_filled_state_percent": {"F 2p": 50, "Cu 3d": 46, "the rest": 3}, "shares_of_the_lowest_empty_state_percent": {"Cu 3d": 72, "F 2p": 22, "the rest": 5}}, "ground_state": {"method": "r²SCAN", "program": "our DFT code", "energy_above_hull_meV_per_atom": 9, "magnetic_order": "antiferromagnetic"}, "notes_on_the_results": {"notes": ["The remaining notes are on the crystal's structure and ground state.", "Without a U, the gap in r²SCAN of a compound with moments on an open d shell can be several times too narrow."]}, "run_times": {"this_property": ["Our DFT code, r²SCAN single point with density of states (20 atoms, 4×4×4 k-mesh, 567-point k-mesh for the density of states, spin-polarised): 22 s on 16 vCPUs (AMD EPYC)."]}}